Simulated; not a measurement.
{"formula": "Mo3PtGaN", "space_group": "P2_13", "property": "orbital make-up of the electronic states", "method": {"name": "r²SCAN, with Löwdin's projections of the states", "program": "our DFT code", "known_error": "In our tests on 61 crystals, our DFT code and VASP agreed within 0.05 eV on a centre and 1 point on a share nine times in ten, but another choice of orbitals often changes a share by 10 to 60% of itself, and typically moves a centre by 0.1 eV, or by 0.3 for an early metal's d and 0.7 for a metal's p."}, "notes": ["Our DFT code projects the states on free atoms' orbitals, made orthogonal by Löwdin's method, and our own script averages over energy, so counts and shares are approximate.", "A shell's centre is the mean energy of the middle 80% of its filled states, over all its element's atoms, and its marks are the means around their 10% and 90% points. Its count includes its share of the bonds, so a formally empty shell has one too.", "What a shell has below the lowest energy that is counted, as in the 2s bands of N, O and F, is left out, so its count can be short.", "Energies are from the Fermi level, and states are counted down to −12 eV, or −17 for Ga 4s. A shell may have gaps between its marks, so its centre is a mean and needn't be a level. Weight in a distant band can pull a mark far out, and the centre too.", "Densities of states are of both spins, and are converged to about 5%, except beside narrow peaks and in dips. Those at the Fermi level are averaged over about 0.1 eV, so beside a steep edge they take in its tail.", "The rest of the states lies in shells that aren't named, such as most elements' outer s, or in no orbital, as between the atoms. Most metals' empty p shells aren't projected on, so their neighbours' counts and shares take in part of that weight.", "These states are calculated without spin–orbit coupling, which would split Pt 5d."], "values": {"filled_shells": {"Mo 4d": {"electrons_per_atom": 5.0, "centre_eV": -3.25, "lower_mark_eV": -7.0, "upper_mark_eV": -0.7}, "Pt 5d": {"electrons_per_atom": 8.9, "centre_eV": -4.37, "lower_mark_eV": -6.0, "upper_mark_eV": -1.9}, "Ga 4s": {"electrons_per_atom": 1.1, "centre_eV": -8.23, "lower_mark_eV": -9.7, "upper_mark_eV": -3.3}, "Ga 4p": {"electrons_per_atom": 2.4, "centre_eV": -4.14, "lower_mark_eV": -6.9, "upper_mark_eV": -1.3}, "N 2p": {"electrons_per_atom": 4.0, "centre_eV": -6.4, "lower_mark_eV": -8.0, "upper_mark_eV": -3.4}}, "states_at_the_fermi_level_per_eV_per_atom": 0.57, "mean_states_per_eV_per_atom_in_ranges_from_the_fermi_level": {"−1.5 to 0 eV": 0.51, "−0.3 to 0 eV": 0.61, "0 to 0.3 eV": 0.54, "0 to 1.5 eV": 0.78}, "shares_at_the_fermi_level_percent": {"Mo 4d": 81, "Pt 5d": 8, "Ga 4p": 4, "N 2p": 3, "Ga 4s": 1, "the rest": 4}, "states_at_the_fermi_level_per_eV_per_atom_of_its_element": {"Mo 4d": 0.93, "Pt 5d": 0.29, "Ga 4s": 0.023, "Ga 4p": 0.13, "N 2p": 0.096}}, "structure": {"cell": {"a": 6.834}, "sites": [["Mo", "12b", 0.0328, 0.1201, 0.8], ["Pt", "4a", 0.5687, 0.5687, 0.5687], ["Ga", "4a", 0.1808, 0.1808, 0.1808], ["N", "4a", 0.8675, 0.8675, 0.8675]], "relaxed_in": "r²SCAN", "starting_structure": "a guess, made by putting other elements into another crystal's structure, and relaxing or resizing it with learned potentials"}, "ground_state": {"method": "r²SCAN", "program": "our DFT code", "energy_above_hull_meV_per_atom": 0, "magnetic_order": "none"}, "notes_on_the_results": {"notes": ["Within 1.5 eV of the Fermi level the density of states, per eV and atom and averaged over about 0.1 eV, is highest (0.99) at +0.80 eV. Within 1.5 eV of the Fermi level it is lowest (0.31) at −0.75 eV."]}, "run_times": {"this_property": ["Our DFT code, r²SCAN single point with density of states (24 atoms, 5×5×5 k-mesh, 10×10×10 k-mesh for the density of states): 52 s on 16 vCPUs (AMD EPYC)."]}}